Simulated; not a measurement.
{"formula": "Al4As2O9", "space_group": "Pbam", "property": "elastic stiffness", "method": {"name": "r²SCAN, from the stresses under strains of about 1% with the atoms relaxed, at 0 K", "program": "dft", "known_error": "In our tests of r²SCAN on semiconductors and insulators without moments, the bulk modulus was typically 6% from the measured one (167 crystals), and the shear modulus 4%, mostly too high (57)."}, "notes": ["The constants are the independent ones, in Voigt's notation, with x along a and y in the plane of a and b.", "The first three moduli are a polycrystal's, as Hill's means of Reuss's and Voigt's bounds, and they give the sound speeds and the Debye temperature. The hydrostatic bulk modulus is a single crystal's, in the limit of zero pressure. The minimum conductivity is Cahill's estimate of what vibrations alone would carry in the same solid fully disordered, at high temperature, and isn't the crystal's.", "An elastically stable crystal can still have unstable vibrations.", "The remaining notes are on the crystal's structure and ground state.", "The gap in r²SCAN is typically 20 to 30% too narrow, by our tests."], "structure": {"cell": {"a": 7.679, "b": 7.884, "c": 5.58}, "sites": [["Al", "4e", 0, 0, 0.2423], ["Al", "4g", 0.1519, 0.3413, 0], ["As", "4h", 0.1951, 0.6901, 0.5], ["O", "2c", 0, 0.5, 0], ["O", "4g", 0.1286, 0.9046, 0], ["O", "4h", 0.1385, 0.9143, 0.5], ["O", "8i", 0.1438, 0.2037, 0.2607]], "relaxed_in": "r²SCAN", "starting_structure": "a guess, made by putting other elements into another crystal's structure, and relaxing or resizing it with learned potentials"}, "values": {"bulk_modulus_GPa": 123, "shear_modulus_GPa": 81.0, "young_modulus_GPa": 199, "poisson_ratio": 0.23, "elastically_stable": true, "elastic_constants_GPa": {"C11": 179, "C12": 85.1, "C13": 69.1, "C22": 185, "C23": 76.0, "C33": 303, "C44": 95.7, "C55": 80.6, "C66": 98.8}, "density_g_per_cm3": 3.95, "hydrostatic_bulk_modulus_GPa": 121, "bulk_modulus_bounds_GPa": [121, 125], "shear_modulus_bounds_GPa": [77.8, 84.1], "universal_anisotropy_index": 0.45, "bulk_over_shear_modulus": 1.52, "young_moduli_along_x_y_z_GPa": [136, 138, 263], "linear_compressibilities_along_x_y_z_per_TPa": [3.43, 3.11, 1.74], "longitudinal_sound_speed_km_per_s": 7.65, "transverse_sound_speed_km_per_s": 4.53, "mean_sound_speed_km_per_s": 5.01, "debye_temperature_K": 666, "minimum_lattice_thermal_conductivity_W_per_m_K": 1.8}, "ground_state": {"method": "r²SCAN", "program": "dft", "energy_above_hull_meV_per_atom": 0, "magnetic_order": "none"}, "run_times": {"this_property": ["r²SCAN relaxation in a fixed cell for the elastic constants, 7 runs (30 atoms, 54 k-points): from 9 s (1 step) to 22 s (5 steps) on 16 vCPUs (AMD EPYC), summing to 2.0 min."]}}